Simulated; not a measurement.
{"series": "Pairs of O on a site of F with a defect on a site of F in fluorite-type CaF2, at the charge +1", "what_changes": "the partner", "about": "These values are gathered from the members' own records, and the series may have further members that aren't given here. A pair of members is compared in the methods that have both. The methods disagree on it if two put it in opposite orders, each by more than any stated margin, and it's otherwise too close to tell if one is within that margin. Signs are counted likewise. A percentage is null where the mean size is within the margin. Agreement between methods doesn't show that they're right.", "quantities": [{"quantity": "the relaxation volume with the Fermi level tied to the conduction band's edge, in Å³", "methods_and_checks": ["Plane-wave PAW DFT, from supercells' stresses, with each method on its own lattice. Against measurements, and as a share of their mean size, HSE06 missed the volumes of 12 dopants in Si, Ge, GaAs and diamond by 20% on average, the pressure shifts of 16 levels in Si, Ge, GaAs and InP by 19%, and the traceless dipoles of 6 defects in Si and diamond by 26%, with every clear sign right. Most of those levels' shifts are largely the band's own. No other host was checked, and so no oxide or nitride."], "members": [{"member": "O on a site of F", "HSE06": 20.0, "DD-r²SCAN": 18.7, "r²SCAN": 18.0}, {"member": "a vacancy of F", "HSE06": 15.1, "DD-r²SCAN": 14.6, "r²SCAN": 13.6}], "agreement": {"margin": 0.7, "all methods": {"on_each_member's_sign": {"agree": 2, "disagree": 0}, "on_each_pair's_order": {"agree": 1, "disagree": 0}}, "DD-r²SCAN against HSE06": {"on_each_member's_sign": {"agree": 2, "disagree": 0}, "on_each_pair's_order": {"agree": 1, "disagree": 0}, "mean_difference": -0.9, "mean_absolute_difference_as_percent_of_the_mean_size": 5.1, "mean_absolute_difference_in_changes_between_members_as_percent_of_their_mean_size": 16.3}, "r²SCAN against HSE06": {"on_each_member's_sign": {"agree": 2, "disagree": 0}, "on_each_pair's_order": {"agree": 1, "disagree": 0}, "mean_difference": -1.75, "mean_absolute_difference_as_percent_of_the_mean_size": 10.0, "mean_absolute_difference_in_changes_between_members_as_percent_of_their_mean_size": 10.2}}}]}